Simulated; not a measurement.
{"material": "I4₁md NbAs(103) on R3c BiAlO₃(11-20)", "family": "metals on semiconductors and insulators", "design": {"substrate": "BiAlO3", "film": "NbAs", "fit": 1}, "method": "One abrupt interface between two stoichiometric slabs in vacuum, at 0 K, with the film strained to the substrate. Indices are on the axes of each space group's standard setting. Each crystal was relaxed beforehand in r²SCAN+rVV10 in VASP. The learned potential PET-MAD ranked its faces and endings, and with D3 chose the arrangement, and but for magnetic metals and some other magnets set the film's thinning and inner displacements and each slab's far face, which DFT holds as they are. r²SCAN+rVV10 in our DFT code (PAW, 480 eV, dipole correction) relaxed up to 6 Å on each side of the interface, and the same atoms of each slab alone, for up to three pairs of endings. The values are those of the pair with the highest work of separation less the cost of its two cuts, which is the potential's less what the bare slabs gain in DFT. Band edges are those of the unstrained bulk crystals in HSE06, plus any spin–orbit shift, lined up by the atoms' potentials in each slab's middle, and followed to the interface along any field there. The spin–orbit shifts of BiAlO₃ are HSE06's own, on that build. They're how far the whole zone's edges move, against the mean potential, when the coupling is turned on.", "check_against_measurements": {"summary": "The barriers were compared with published measurements on 249 pairs, whatever face was measured and with a pair's two barriers related by its measured gap, and were 0.45 eV off for electrons and 0.53 for holes (root mean square), with the largest misses on wide gaps. Their differences between two substrates under one metal beat predicting none, though for electrons only narrowly without the gaps of over 5 eV, but those between two metals on one substrate didn't: they were 0.44 eV off against 0.38, though 70% of those measured at 0.2 eV or more had the right sign. The works were compared with those of 62 pairs, mostly from liquid drops on ceramics or glass and then raised by 28% (the median by which the solid metals' calculated surface energies exceed their liquids' measured surface tensions), and were 0.76 J/m² too high on average, most of all on nitrides, SiC and diamond, and their differences were worse than predicting none (1.04 against 0.54 J/m²). The dipole is unchecked. Where two metals' barriers were calculated to differ by 0.65 eV or more, the measured difference was typically a third of that, so a ranking of metals is the calculation's, and may not hold in real contacts. The 25 electron barriers that were calculated at 0.6 eV or less, with 1.5 eV or more for holes, were 0.5 eV too low on average. About a fifth of the library was added after this comparison: most of its magnets, ordered alloys and semimetals, every crystal of over 24 atoms, and those with Pr, Nd or a noble gas. Eleven electron barriers with those metals, seven of them Cr's, were then 0.77 eV off, or 0.43 without Cr on BN, which was 2.2 eV too low. Three more were stopped unfinished.", "properties": {"electron barrier": {"bar": "missed, with an error in a change of substrate of 0.63 eV, against a bar of 0.40 and 1.31 for predicting no change", "least_change_taken_as_resolved": "0.65 eV"}, "hole barrier": {"bar": "missed, with an error in a change of substrate of 0.80 eV, against a bar of 0.40 and 1.71 for predicting no change", "least_change_taken_as_resolved": "0.8 eV"}}, "failed": {"a barrier's change between two metals on one substrate": "an error of 0.44 eV, against a bar of 0.40 and 0.38 for predicting no change", "work of separation": "an error in a change of 1.04 J/m², against a bar of 0.45 and 0.54 for predicting no change"}}, "known_limit": "Against measurements of liquid metals on crystals with a gap, this method's works of separation did worse than predicting no change. They are those of ideal, clean faces, and can be many times the measured ones, above all on diamond, SiC and nitrides. Our DFT code often warns that a k-mesh, which is shifted off Γ, lacks the crystal's symmetry. For 107 bulk crystals with that warning, the HSE06 gaps were within 0.1 eV of VASP's. Its effect on the slabs is untested.", "warnings": ["Nothing tests how far the two crystals would react in time, or whether this interface could be grown. Other faces, endings or oxygen contents can give very different values."], "caution": "Some of these results are doubtful; see the notes after them.", "substrate": {"formula": "BiAlO3", "space_group": "R3c", "lattice_lengths_A": [5.351, 5.351, 13.242], "face": "(11-20)", "cells_in_the_ending": 1, "outer_planes_before_relaxing": "O₂, Bi₂Al₂O at 1.4 Å, O at 1.6 Å, O₄ at 2.7 Å (the cut goes through a plane of O₄, and leaves it partly filled, with O₂)", "on_the_relaxed_bare_face": "each element's outermost atom lies at a depth of 0.0 Å for O, 0.8 Å for Bi and 1.5 Å for Al", "hse06_gap_eV": 3.56, "r2scan_rvv10_gap_without_spin_orbit_coupling_eV": 3.33, "spin_orbit_coupling_included": true, "bare_ionisation_energy_eV": null, "bare_electron_affinity_eV": null}, "film": {"formula": "NbAs", "space_group": "I4_1md", "lattice_lengths_A": [3.454, 3.454, 11.718], "face": "(103)", "cells_in_the_ending": 1, "outer_planes_before_relaxing": "As, NbAs at 0.7 Å, Nb at 1.3 Å, As at 2.6 Å", "on_the_relaxed_bare_face": "each element's outermost atom lies at a depth of 0.0 Å for As and 0.9 Å for Nb", "note": "The lattice lengths are the unstrained crystal's, and the bare levels the strained film's.", "bare_work_function_eV": 4.94}, "fit": "3 cells of NbAs(103) on 2 of BiAlO₃(11-20), with [33-1] along [1-100], in 81.8 Å² and 200 atoms; the film is strained by +4.0% and −2.9% in the plane and −0.7% along its normal", "values": {"electron_barrier_eV": 1.03, "hole_barrier_eV": 2.53, "work_of_separation_J_per_m2": null, "shortest_distance_across_A": 1.86, "interface_dipole_eV": null}, "standard_errors": {"work_of_separation_J_per_m2": null, "electron_barrier_eV": 0.23, "hole_barrier_eV": 0.23, "interface_dipole_eV": null, "shortest_distance_across_A": 0.01}, "definitions": {"electron_barrier_eV": "The substrate's conduction edge less the Fermi level.", "hole_barrier_eV": "The Fermi level less the substrate's valence edge.", "work_of_separation_J_per_m2": "The energy to part the interface into two relaxed slabs, with the film still strained.", "shortest_distance_across_A": "The shortest distance between an atom of the substrate and one of the film.", "interface_dipole_eV": "How far joining raises the film's levels against the substrate's, from where a common vacuum level puts them.", "standard_errors": "Rough allowances for tied endings, a field in a slab, charge in r²SCAN's bands or a semimetal's gap on the k-mesh. They aren't statistical, and leave out the method's own error."}, "search": ["BiAlO₃ ends, before relaxing and in one cell of its face, in O₂, Bi₂Al₂O at 1.4 Å, O at 1.6 Å, O₄ at 2.7 Å (the cut goes through a plane of O₄, and leaves it partly filled, with O₂)", "NbAs ends, before relaxing and in one cell of its face, in As, NbAs at 0.7 Å, Nb at 1.3 Å, As at 2.6 Å"], "other_endings": null, "bonding": "shortest distance across 1.86 Å (Nb–O, the film's atom first); contacts within 1.17 times their covalent radii and 0.7 Å of both atoms' shortest: Nb–O 2.4 per nm² at 1.86–2.00 Å, As–Bi 3.7 per nm² at 2.83–2.94 Å", "structure": {"cell_A": [[-5.315, 7.593, 0.0], [-5.461, -7.593, 0.0], [0.0, 0.0, 44.8]], "symbols": "O O O Bi Bi Al Al O O O O O O Bi Bi Al Al O O O O O O Bi Bi Al Al O O O O O O Bi Bi Al Al O O O O O O Bi Bi Al Al O O O O O O Bi Bi Al Al O O O O O O Bi Bi Al Al O O O O O O Bi Bi Al Al O O O O O O Bi Bi Al Al O O O O O O Bi Bi Al Al O O O O O O Bi Bi Al Al O O O O O O Bi Bi Al Al O O O O O O Bi Bi Al Al O O O O O O Bi Bi Al Al O O O Nb Nb As As Nb Nb As As Nb Nb As As Nb Nb As As Nb Nb As As Nb Nb As As Nb Nb As As Nb Nb As As Nb Nb As As Nb Nb As As Nb Nb As As Nb Nb As As Nb Nb As As Nb Nb As As Nb Nb As As", "substrate_atoms": 140, "positions_from_the_learned_potential_A": [[-6.67, -5.27, 6.59], [-6.43, -1.81, 6.75], [-2.34, 0.22, 7.65], [-5.54, 0.1, 7.66], [-5.54, 3.9, 7.49], [-7.72, -1.63, 8.09], [-2.27, 2.04, 8.05], [-7.67, -3.52, 8.2], [-6.28, -5.73, 9.13], [-9.18, -1.4, 9.11], [-6.42, -1.29, 9.32], [-3.55, 2.04, 9.31], [-4.9, 4.06, 10.32], [-8.12, -3.69, 10.62], [-2.67, 0.14, 10.62], [-5.08, 2.13, 10.53], [-5.02, 5.93, 10.53], [-4.89, 0.27, 10.86], [-8.92, -1.75, 11.74], [-6.46, -5.23, 11.85], [-3.69, 2.36, 11.94], [-6.23, -1.73, 12.05], [-2.24, 0.26, 13.02], [-5.33, 0.04, 13.23], [-5.29, 3.84, 13.23], [-7.79, -1.68, 13.23], [-2.36, 2.12, 13.23], [-7.66, -3.54, 13.45], [-6.27, -5.53, 14.42], [-9.14, -1.43, 14.51], [-6.44, -1.43, 14.64], [-3.5, 2.07, 14.72], [-4.89, 4.06, 15.7], [-8.06, -3.75, 15.91], [-2.63, 0.04, 15.91], [-5.06, 2.12, 15.91], [-5.02, 5.91, 15.91], [-4.93, 0.26, 16.12], [-8.92, -1.73, 17.1], [-6.48, -5.22, 17.18], [-3.71, 2.37, 17.31], [-6.23, -1.73, 17.4], [-2.24, 0.26, 18.37], [-5.33, 0.04, 18.59], [-5.29, 3.84, 18.59], [-7.79, -1.68, 18.59], [-2.36, 2.12, 18.59], [-7.66, -3.54, 18.8], [-6.26, -5.53, 19.75], [-9.1, -1.5, 19.9], [-6.4, -1.42, 20.01], [-3.48, 2.0, 20.13], [-4.99, 4.11, 20.99], [-8.13, -3.52, 21.15], [-2.6, 0.08, 21.23], [-5.08, 2.15, 21.26], [-5.13, 5.97, 21.4], [-4.89, 0.29, 21.76], [-9.02, -1.75, 22.53], [-6.58, -5.06, 22.45], [-3.85, 2.61, 22.69], [-6.3, -1.94, 22.74], [-2.78, 0.79, 24.17], [-4.91, 0.07, 24.06], [-5.0, 3.93, 24.08], [-7.66, -1.65, 23.85], [-2.3, 2.47, 23.78], [-8.16, -3.41, 24.33], [-6.36, -5.24, 25.03], [-6.63, -1.57, 25.47], [-6.6, 2.32, 6.59], [-6.36, 5.78, 6.75], [-7.72, 0.22, 7.65], [-0.15, 0.1, 7.66], [-5.61, -3.69, 7.49], [-2.34, -1.63, 8.09], [-7.66, 2.04, 8.05], [-7.6, 4.07, 8.2], [-6.21, 1.87, 9.13], [-3.79, -1.4, 9.11], [-1.03, -1.29, 9.32], [-8.94, 2.04, 9.31], [-4.98, -3.53, 10.32], [-2.74, -3.69, 10.62], [-8.06, 0.14, 10.62], [-5.15, -5.47, 10.53], [-5.09, -1.66, 10.53], [-10.28, 0.27, 10.86], [-3.53, -1.75, 11.74], [-6.39, 2.37, 11.85], [-9.07, 2.36, 11.94], [-6.16, 5.86, 12.05], [-7.62, 0.26, 13.02], [-10.71, 0.04, 13.23], [-5.36, -3.75, 13.23], [-2.4, -1.68, 13.23], [-7.75, 2.12, 13.23], [-7.59, 4.06, 13.45], [-6.19, 2.07, 14.42], [-3.75, -1.43, 14.51], [-1.05, -1.43, 14.64], [-8.89, 2.07, 14.72], [-4.97, -3.54, 15.7], [-7.98, 3.84, 15.91], [-8.02, 0.04, 15.91], [-5.13, -5.48, 15.91], [-5.09, -1.68, 15.91], [-10.32, 0.26, 16.12], [-3.54, -1.73, 17.1], [-6.41, 2.37, 17.18], [-3.78, -5.22, 17.31], [-6.16, 5.86, 17.4], [-7.62, 0.26, 18.37], [-10.71, 0.04, 18.59], [-5.36, -3.75, 18.59], [-2.4, -1.68, 18.59], [-7.75, 2.12, 18.59], [-7.59, 4.06, 18.8], [-6.13, 2.04, 19.7], [-3.72, -1.36, 19.98], [-1.11, -1.4, 20.04], [-8.85, 2.07, 20.09], [-4.92, -3.56, 21.03], [-7.94, 3.81, 21.13], [-8.13, 0.08, 21.32], [-5.2, -5.49, 21.29], [-5.12, -1.72, 21.34], [-10.37, 0.25, 21.39], [-3.65, -1.76, 22.66], [-6.62, 2.29, 22.18], [-3.9, -5.34, 22.74], [-6.26, 5.79, 22.89], [-7.69, 0.19, 23.79], [-0.92, 0.23, 25.43], [-5.03, -3.87, 23.92], [-2.39, -2.19, 23.81], [-7.49, 1.98, 23.71], [-7.77, 3.7, 24.18], [-5.83, 1.94, 24.61], [-2.66, -1.56, 25.45], [-6.22, 3.87, 37.94], [-8.07, -0.38, 37.63], [-8.01, 2.03, 38.21], [-2.69, -2.09, 37.18], [-6.23, 1.79, 36.05], [-6.21, 4.94, 35.26], [-8.03, -0.02, 35.18], [-8.02, 3.12, 34.59], [-6.25, -0.46, 33.32], [-6.23, 2.73, 32.68], [-6.19, 5.31, 32.66], [-8.04, 0.94, 32.0], [-2.7, -2.69, 30.77], [-6.22, 0.5, 30.1], [-6.22, 3.09, 30.14], [-6.24, 6.3, 29.47], [-7.99, 2.71, 28.23], [-2.65, -1.77, 27.44], [-6.24, 0.89, 27.52], [-6.12, 4.08, 26.94], [-8.08, -3.72, 37.94], [-4.48, -0.38, 37.63], [-4.42, 2.03, 38.21], [-4.41, 5.51, 37.18], [-2.64, 1.79, 36.05], [-8.08, -2.65, 35.26], [-4.44, -0.02, 35.18], [-4.43, 3.12, 34.59], [-2.65, -0.46, 33.32], [-2.64, 2.73, 32.68], [-8.05, -2.28, 32.66], [-4.44, 0.94, 32.0], [-4.39, 4.9, 30.76], [-2.66, 0.5, 30.1], [-2.58, 3.09, 30.12], [-8.01, -1.28, 29.46], [-4.43, 2.66, 28.28], [-4.41, 5.83, 27.77], [-2.7, 0.86, 27.51], [-8.18, -3.52, 27.03], [-4.49, -3.72, 37.94], [-0.89, -0.38, 37.63], [-6.29, -5.56, 38.21], [-6.28, -2.09, 37.18], [-4.5, -5.8, 36.05], [-4.49, -2.65, 35.26], [-0.85, -0.02, 35.18], [-6.3, -4.47, 34.59], [-9.84, -0.46, 33.32], [-4.5, -4.87, 32.68], [-4.46, -2.28, 32.66], [-0.85, 0.94, 32.0], [-6.25, -2.68, 30.77], [-9.84, 0.5, 30.09], [-4.5, -4.51, 30.1], [-4.46, -1.3, 29.36], [-6.28, -4.92, 28.19], [-6.35, -1.74, 27.3], [-9.66, 0.84, 27.49], [-4.48, -3.53, 26.88]], "relaxed_positions_A": [[-6.67, -5.27, 6.59], [-6.43, -1.81, 6.75], [-2.34, 0.22, 7.65], [-5.54, 0.1, 7.66], [-5.54, 3.9, 7.49], [-7.72, -1.63, 8.09], [-2.27, 2.04, 8.05], [-7.67, -3.52, 8.2], [-6.28, -5.73, 9.13], [-9.18, -1.4, 9.11], [-6.42, -1.29, 9.32], [-3.55, 2.04, 9.31], [-4.9, 4.06, 10.32], [-8.12, -3.69, 10.62], [-2.67, 0.14, 10.62], [-5.08, 2.13, 10.53], [-5.02, 5.93, 10.53], [-4.89, 0.27, 10.86], [-8.92, -1.75, 11.74], [-6.46, -5.23, 11.85], [-3.69, 2.36, 11.94], [-6.23, -1.73, 12.05], [-2.24, 0.26, 13.02], [-5.33, 0.04, 13.23], [-5.29, 3.84, 13.23], [-7.79, -1.68, 13.23], [-2.36, 2.12, 13.23], [-7.66, -3.54, 13.45], [-6.27, -5.53, 14.42], [-9.14, -1.43, 14.51], [-6.44, -1.43, 14.64], [-3.5, 2.07, 14.72], [-4.89, 4.06, 15.7], [-8.06, -3.75, 15.91], [-2.63, 0.04, 15.91], [-5.06, 2.12, 15.91], [-5.02, 5.91, 15.91], [-4.93, 0.26, 16.12], [-8.92, -1.73, 17.1], [-6.48, -5.22, 17.18], [-3.71, 2.37, 17.31], [-6.23, -1.73, 17.4], [-2.24, 0.26, 18.37], [-5.33, 0.04, 18.59], [-5.29, 3.84, 18.59], [-7.79, -1.68, 18.59], [-2.36, 2.12, 18.59], [-7.66, -3.54, 18.8], [-6.24, -5.54, 19.72], [-9.1, -1.48, 19.89], [-6.39, -1.4, 20.0], [-3.47, 1.98, 20.14], [-5.0, 4.1, 20.95], [-8.1, -3.53, 21.19], [-2.61, 0.09, 21.26], [-5.09, 2.16, 21.26], [-5.14, 5.96, 21.39], [-4.88, 0.3, 21.77], [-9.04, -1.76, 22.53], [-6.65, -5.09, 22.37], [-3.87, 2.63, 22.68], [-6.33, -1.91, 22.7], [-2.8, 0.77, 24.14], [-4.9, 0.08, 24.08], [-4.96, 3.96, 24.1], [-7.66, -1.65, 23.86], [-2.28, 2.44, 23.77], [-8.12, -3.43, 24.28], [-6.33, -5.3, 24.97], [-6.65, -1.58, 25.47], [-6.6, 2.32, 6.59], [-6.36, 5.78, 6.75], [-7.72, 0.22, 7.65], [-0.15, 0.1, 7.66], [-5.61, -3.69, 7.49], [-2.34, -1.63, 8.09], [-7.66, 2.04, 8.05], [-7.6, 4.07, 8.2], [-6.21, 1.87, 9.13], [-3.79, -1.4, 9.11], [-1.03, -1.29, 9.32], [-8.94, 2.04, 9.31], [-4.98, -3.53, 10.32], [-2.74, -3.69, 10.62], [-8.06, 0.14, 10.62], [-5.15, -5.47, 10.53], [-5.09, -1.66, 10.53], [-10.28, 0.27, 10.86], [-3.53, -1.75, 11.74], [-6.39, 2.37, 11.85], [-9.07, 2.36, 11.94], [-6.16, 5.86, 12.05], [-7.62, 0.26, 13.02], [-10.71, 0.04, 13.23], [-5.36, -3.75, 13.23], [-2.4, -1.68, 13.23], [-7.75, 2.12, 13.23], [-7.59, 4.06, 13.45], [-6.19, 2.07, 14.42], [-3.75, -1.43, 14.51], [-1.05, -1.43, 14.64], [-8.89, 2.07, 14.72], [-4.97, -3.54, 15.7], [-7.98, 3.84, 15.91], [-8.02, 0.04, 15.91], [-5.13, -5.48, 15.91], [-5.09, -1.68, 15.91], [-10.32, 0.26, 16.12], [-3.54, -1.73, 17.1], [-6.41, 2.37, 17.18], [-3.78, -5.22, 17.31], [-6.16, 5.86, 17.4], [-7.62, 0.26, 18.37], [-10.71, 0.04, 18.59], [-5.36, -3.75, 18.59], [-2.4, -1.68, 18.59], [-7.75, 2.12, 18.59], [-7.59, 4.06, 18.8], [-6.12, 2.03, 19.69], [-3.72, -1.35, 19.98], [-1.1, -1.39, 20.02], [-8.85, 2.07, 20.09], [-4.96, -3.55, 20.99], [-7.97, 3.8, 21.16], [-8.16, 0.07, 21.34], [-5.22, -5.48, 21.3], [-5.14, -1.71, 21.34], [-10.38, 0.26, 21.39], [-3.66, -1.77, 22.67], [-6.64, 2.29, 22.17], [-3.93, -5.3, 22.73], [-6.28, 5.74, 22.88], [-7.72, 0.2, 23.8], [-0.88, 0.18, 25.46], [-5.01, -3.86, 24.03], [-2.4, -2.19, 23.83], [-7.47, 1.98, 23.72], [-7.8, 3.69, 24.2], [-5.8, 1.96, 24.6], [-2.67, -1.56, 25.47], [-6.24, 3.82, 38.01], [-8.09, -0.43, 37.69], [-8.03, 1.98, 38.27], [-2.71, -2.14, 37.24], [-6.25, 1.74, 36.11], [-6.23, 4.89, 35.32], [-8.06, -0.07, 35.25], [-8.04, 3.07, 34.65], [-6.27, -0.52, 33.38], [-6.25, 2.67, 32.74], [-6.21, 5.26, 32.72], [-8.06, 0.89, 32.06], [-2.72, -2.74, 30.82], [-6.24, 0.46, 30.17], [-6.24, 3.05, 30.17], [-6.24, 6.25, 29.54], [-8.02, 2.69, 28.26], [-2.64, -1.77, 27.46], [-6.25, 0.86, 27.57], [-6.15, 4.05, 26.98], [-8.1, -3.77, 38.01], [-4.5, -0.43, 37.69], [-4.44, 1.98, 38.27], [-4.44, 5.46, 37.24], [-2.66, 1.74, 36.11], [-8.1, -2.7, 35.32], [-4.46, -0.07, 35.25], [-4.45, 3.07, 34.65], [-2.67, -0.52, 33.38], [-2.66, 2.67, 32.74], [-8.07, -2.33, 32.72], [-4.46, 0.89, 32.06], [-4.41, 4.84, 30.82], [-2.68, 0.45, 30.17], [-2.6, 3.04, 30.17], [-8.03, -1.33, 29.5], [-4.42, 2.6, 28.34], [-4.44, 5.78, 27.82], [-2.65, 0.84, 27.58], [-8.2, -3.57, 27.04], [-4.51, -3.77, 38.01], [-0.91, -0.43, 37.69], [-6.31, -5.61, 38.27], [-6.3, -2.14, 37.24], [-4.52, -5.85, 36.11], [-4.51, -2.7, 35.32], [-0.87, -0.07, 35.25], [-6.32, -4.52, 34.65], [-9.86, -0.52, 33.38], [-4.52, -4.92, 32.74], [-4.48, -2.33, 32.72], [-0.87, 0.89, 32.06], [-6.27, -2.73, 30.82], [-9.86, 0.46, 30.15], [-4.5, -4.56, 30.15], [-4.48, -1.35, 29.39], [-6.29, -4.92, 28.24], [-6.4, -1.74, 27.31], [-9.73, 0.81, 27.56], [-4.51, -3.52, 26.91]], "largest_force_eV_per_A": 0.054}, "notes_on_the_results": {"warnings": ["BiAlO₃'s bare levels, and so the dipole, are those of its partly filled plane, and may be far from a real surface's. So may the line-up, where the crystals hardly bond.", "The joined cell has rearranged, moving an atom of Bi in BiAlO₃ by 1.8 Å, and another search could end elsewhere.", "The comparison with measurements had no search of the whole zone, and took every spin–orbit shift from r²SCAN, so it doesn't test how the edges of BiAlO₃ are found here.", "Another pair of endings ties with the first, in this ranking or in the potential's alone, so its values could have come first."], "why_null": "Values of bare_ionisation_energy_eV, bare_electron_affinity_eV, work_of_separation_J_per_m2, interface_dipole_eV and other_endings that aren't known to be sound are left out."}, "run_times": ["structure search with the learned potential PET-MAD and D3 (200 atoms): 869 s on 16 vCPUs (Intel Xeon).", "r²SCAN+rVV10 potentials and edges of a bulk crystal in our DFT code (10 atoms): 5 s on 16 vCPUs (AMD EPYC).", "HSE06 band edges of a bulk crystal in our DFT code (10 atoms): 10 s on 16 vCPUs (AMD EPYC).", "r²SCAN+rVV10 relaxation of a slab in our DFT code, 7 runs (60 to 200 atoms): 103 to 2,189 s each on 16 vCPUs (Intel Xeon).", "r²SCAN+rVV10 single point of a slab in our DFT code, 3 runs (200 atoms): 226 to 343 s each on 60 vCPUs (Intel Xeon).", "r²SCAN+rVV10 single point of a slab in our DFT code, 4 runs (60 to 140 atoms): 53 to 255 s each on 16 vCPUs (AMD EPYC, Intel Xeon).", "HSE06 band edges of BiAlO₃, at listed points and over the zone, in our DFT code (10 atoms): 27 s on 16 vCPUs (AMD EPYC).", "HSE06 band edges of BiAlO₃ over the zone, without and with spin–orbit coupling, each started from r²SCAN, in our DFT code (10 atoms): 549 s on 16 vCPUs (Intel Xeon)."]}